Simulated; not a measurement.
{"material": "Fd-3m Si(100) on C2/m Ga₂O₃(100)", "family": "junctions of semiconductors and insulators", "design": {"substrate": "Ga2O3", "film": "Si", "fit": 1}, "method": "One abrupt interface between two stoichiometric slabs in vacuum, at 0 K, with the film strained to the substrate. Indices are on the axes of each space group's standard setting. Each crystal was relaxed beforehand in r²SCAN+rVV10 in VASP. The learned potential PET-MAD ranked its faces and endings, and with D3 chose the arrangement, and but for magnetic metals and some other magnets set the film's thinning and inner displacements and each slab's far face, which DFT holds as they are. r²SCAN+rVV10 in our DFT code (PAW, 480 eV, dipole correction) relaxed up to 6 Å on each side of the interface, and the same atoms of each slab alone, for up to three pairs of endings. The values are those of the pair with the highest work of separation less the cost of its two cuts, which is the potential's less what the bare slabs gain in DFT. Band edges are those of the unstrained bulk crystals in HSE06, plus any spin–orbit shift from r²SCAN in VASP, lined up by the atoms' potentials in each slab's middle, and followed to the interface along any field there.", "check_against_measurements": {"summary": "The valence offsets were compared with published measurements on 103 pairs, whatever face was measured, and the conduction offsets on 40, many of them derived from measured gaps. They were 0.91 and 0.93 eV off (root mean square). Half of the valence offsets were within 0.38 eV, but 19 missed by over 1 eV, and the worst by 3.9 eV. Sorted afterwards, those with a face that is said to be made neutral by a partly filled plane, or with a warning of a field, did no better than predicting no change, and those with a gap of over 6 eV were about 1.2 eV off. The work and the dipole are unchecked. About a fifth of the library was added after this comparison: most of its magnets, ordered alloys and semimetals, every crystal of over 24 atoms, and those with Pr, Nd or a noble gas.", "properties": {"valence offset": {"bar": "missed, with a mean error in a change of 0.92 eV, against a bar of 0.35 and 1.76 for predicting no change", "least_change_taken_as_resolved": "0.95 eV"}, "conduction offset": {"bar": "missed, with a mean error in a change of 0.70 eV, against a bar of 0.35 and 1.42 for predicting no change", "least_change_taken_as_resolved": "0.95 eV"}}}, "known_limit": "Our DFT code often warns that a k-mesh, which is shifted off Γ, lacks the crystal's symmetry. For 107 bulk crystals with that warning, the HSE06 gaps were within 0.1 eV of VASP's. Its effect on the slabs is untested.", "warnings": ["Nothing tests how far the two crystals would react in time, or whether this interface could be grown. Other faces, endings or oxygen contents can give very different values."], "caution": "Some of these results are doubtful; see the notes after them.", "substrate": {"formula": "Ga2O3", "space_group": "C2/m", "lattice_lengths_A": [12.235, 3.04, 5.807], "face": "(100)", "cells_in_the_ending": 1, "outer_planes_before_relaxing": "GaO₂, Ga at 1.0 Å, O₂ at 2.1 Å", "on_the_relaxed_bare_face": "each element's outermost atom lies at a depth of 0.0 Å for O and 0.3 Å for Ga", "hse06_gap_eV": 4.17, "r2scan_rvv10_gap_without_spin_orbit_coupling_eV": 2.97, "spin_orbit_coupling_included": true, "bare_ionisation_energy_eV": 8.13, "bare_electron_affinity_eV": 3.96}, "film": {"formula": "Si", "space_group": "Fd-3m", "lattice_lengths_A": [5.431, 5.431, 5.431], "face": "(100)", "cells_in_the_ending": 1, "outer_planes_before_relaxing": "Si, Si at 1.4 Å, Si at 2.7 Å", "note": "The lattice lengths are the unstrained crystal's, and the bare levels the strained film's.", "hse06_gap_eV": 1.12, "r2scan_rvv10_gap_without_spin_orbit_coupling_eV": 0.72, "spin_orbit_coupling_included": false, "bare_ionisation_energy_eV": 5.19, "bare_electron_affinity_eV": 4.07}, "fit": "5 cells of Si(100) on 4 of Ga₂O₃(100), with [031] along [021], in 70.6 Å² and 255 atoms; the film is strained by +0.1% and −4.4% in the plane and +1.9% along its normal", "values": {"valence_offset_eV": 3.35, "conduction_offset_eV": 0.29, "work_of_separation_J_per_m2": 1.13, "shortest_distance_across_A": 1.69, "interface_dipole_eV": 0.4, "alignment": "staggered (type II), with the lower conduction edge in Ga₂O₃ and the higher valence edge in Si"}, "standard_errors": {}, "definitions": {"valence_offset_eV": "The film's valence edge less the substrate's.", "conduction_offset_eV": "The film's conduction edge less the substrate's.", "work_of_separation_J_per_m2": "The energy to part the interface into two relaxed slabs, with the film still strained.", "shortest_distance_across_A": "The shortest distance between an atom of the substrate and one of the film.", "interface_dipole_eV": "How far joining raises the film's levels against the substrate's, from where a common vacuum level puts them."}, "search": ["the learned potential PET-MAD, with D3's dispersion, relaxed 32 placings, and has a work of separation of 1.19 J/m² for this one", "Ga₂O₃ ends, before relaxing and in one cell of its face, in GaO₂, Ga at 1.0 Å, O₂ at 2.1 Å", "Si ends, before relaxing and in one cell of its face, in Si, Si at 1.4 Å, Si at 2.7 Å", "the far face of Si, away from the interface, is capped with hydrogen, which the count of atoms includes"], "other_endings": [], "bonding": "shortest distance across 1.69 Å (Si–O, the film's atom first); contacts within 1.17 times their covalent radii and 0.7 Å of both atoms' shortest: Si–O 4.2 per nm² at 1.69–1.80 Å, Si–Ga 4.2 per nm² at 2.31–2.44 Å", "structure": {"cell_A": [[6.079, 5.807, 0.0], [-6.079, 5.807, 0.0], [0.0, 0.0, 60.48]], "symbols": "O O Ga Ga O O Ga Ga O O O O Ga Ga O O Ga Ga O O O O Ga Ga O O Ga Ga O O O O Ga Ga O O Ga Ga O O O O Ga Ga O O Ga Ga O O O O Ga Ga O O Ga Ga O O O O Ga Ga O O Ga Ga O O O O Ga Ga O O Ga Ga O O O O Ga Ga O O Ga Ga O O O O Ga Ga O O Ga Ga O O O O Ga Ga O O Ga Ga O O O O Ga Ga O O Ga Ga O O O O Ga Ga O O Ga Ga O O O O Ga Ga O O Ga Ga O O O O Ga Ga O O Ga Ga O O O O Ga Ga O O Ga Ga O O Si Si Si Si Si Si Si Si Si Si Si Si Si Si Si Si Si H H Si Si Si Si Si Si Si Si Si Si Si Si Si Si Si Si Si H H Si Si Si Si Si Si Si Si Si Si Si Si Si Si Si Si Si H H Si Si Si Si Si Si Si Si Si Si Si Si Si Si Si Si Si H H Si Si Si Si Si Si Si Si Si Si Si Si Si Si Si Si Si H H", "substrate_atoms": 160, "positions_from_the_learned_potential_A": [[-1.52, 7.03, 6.58], [4.56, 4.52, 6.6], [3.04, 5.78, 6.86], [-1.52, 8.67, 7.46], [-3.04, 8.66, 8.52], [-3.04, 5.8, 8.75], [4.56, 5.77, 9.76], [-0.0, 8.76, 10.47], [-1.52, 9.96, 10.6], [-1.52, 7.38, 10.67], [-3.04, 8.56, 12.49], [-0.0, 5.95, 12.58], [-1.52, 7.16, 12.66], [3.04, 4.34, 13.47], [-1.52, 10.11, 14.5], [-1.52, 7.29, 14.59], [-3.04, 7.25, 15.63], [4.56, 4.43, 16.44], [3.04, 5.64, 16.52], [3.04, 3.03, 16.6], [-1.52, 10.01, 18.43], [-1.52, 7.41, 18.52], [-3.04, 8.62, 18.6], [4.56, 5.8, 19.41], [3.04, 5.76, 20.45], [3.04, 2.94, 20.53], [-1.52, 8.71, 21.57], [-0.0, 5.89, 22.38], [-1.52, 7.1, 22.46], [4.56, 4.49, 22.54], [3.05, 5.69, 24.4], [-0.01, 8.89, 24.46], [-1.52, 10.1, 24.51], [-3.02, 7.27, 25.2], [-1.53, 7.19, 26.3], [4.54, 4.36, 26.45], [3.1, 4.21, 27.56], [-1.46, 7.32, 28.13], [-3.03, 8.37, 28.43], [-3.15, 5.91, 28.76], [-4.56, 7.03, 6.58], [1.52, 4.52, 6.6], [-0.0, 5.78, 6.86], [1.52, 2.87, 7.46], [-0.0, 2.85, 8.52], [-0.0, 11.61, 8.75], [1.52, 5.77, 9.76], [3.04, 2.96, 10.47], [1.52, 4.15, 10.6], [1.52, 1.57, 10.67], [0.0, 2.75, 12.49], [-3.04, 5.95, 12.58], [-4.56, 7.16, 12.66], [0.0, 4.34, 13.47], [1.52, 4.3, 14.5], [1.52, 1.48, 14.59], [0.0, 1.44, 15.63], [1.52, 4.43, 16.44], [0.0, 5.64, 16.52], [-0.0, 3.03, 16.6], [1.52, 4.21, 18.43], [1.52, 1.6, 18.52], [0.0, 2.81, 18.6], [1.52, 5.8, 19.41], [-0.0, 5.76, 20.45], [-0.0, 2.94, 20.53], [1.52, 2.9, 21.57], [-3.04, 5.89, 22.38], [-4.56, 7.1, 22.46], [1.52, 4.49, 22.54], [-0.01, 5.65, 24.39], [3.03, 3.1, 24.45], [1.53, 4.32, 24.54], [-0.06, 1.45, 25.33], [-4.53, 7.23, 26.25], [1.6, 4.46, 26.56], [0.02, 4.42, 27.47], [1.48, 1.52, 28.09], [0.15, 2.84, 28.35], [0.15, 0.23, 28.44], [1.52, 7.03, 6.58], [-4.56, 4.52, 6.6], [-0.0, 11.58, 6.86], [1.52, 8.67, 7.46], [-0.0, 8.66, 8.52], [-0.0, 5.8, 8.75], [-4.56, 5.77, 9.76], [-3.04, 2.96, 10.47], [1.52, 9.96, 10.6], [1.52, 7.38, 10.67], [-0.0, 8.56, 12.49], [3.04, 5.95, 12.58], [1.52, 7.16, 12.66], [0.0, 10.15, 13.47], [1.52, 10.11, 14.5], [1.52, 7.29, 14.59], [-0.0, 7.25, 15.63], [-4.56, 4.43, 16.44], [0.0, 11.45, 16.52], [-0.0, 8.84, 16.6], [1.52, 10.01, 18.43], [1.52, 7.41, 18.52], [0.0, 8.62, 18.6], [-4.56, 5.8, 19.41], [-0.0, 11.56, 20.45], [-0.0, 8.75, 20.53], [1.52, 8.71, 21.57], [3.04, 5.89, 22.38], [1.52, 7.1, 22.46], [-4.56, 4.49, 22.54], [-0.01, 11.48, 24.39], [-3.02, 3.05, 24.57], [1.53, 10.05, 24.53], [0.07, 7.27, 25.31], [1.46, 7.2, 26.43], [-4.56, 4.45, 26.5], [-0.03, 10.28, 27.48], [1.42, 8.11, 29.32], [-0.17, 8.66, 28.41], [-0.38, 5.76, 28.77], [4.56, 7.03, 6.58], [-1.52, 4.52, 6.6], [-3.04, 5.78, 6.86], [-1.52, 2.87, 7.46], [3.04, 8.66, 8.52], [3.04, 5.8, 8.75], [-1.52, 5.77, 9.76], [-0.0, 2.96, 10.47], [-1.52, 4.15, 10.6], [-1.52, 1.57, 10.67], [3.04, 8.56, 12.49], [-0.0, 0.14, 12.58], [4.56, 7.16, 12.66], [-3.04, 4.34, 13.47], [-1.52, 4.3, 14.5], [-1.52, 1.48, 14.59], [3.04, 7.25, 15.63], [-1.52, 4.43, 16.44], [-3.04, 5.64, 16.52], [-3.04, 3.03, 16.6], [-1.52, 4.21, 18.43], [-1.52, 1.6, 18.52], [3.04, 8.62, 18.6], [-1.52, 5.8, 19.41], [-3.04, 5.76, 20.45], [-3.04, 2.94, 20.53], [-1.52, 2.9, 21.57], [-0.0, 0.08, 22.38], [4.56, 7.1, 22.46], [-1.52, 4.49, 22.54], [-3.03, 5.64, 24.36], [-0.0, 3.11, 24.57], [-1.53, 4.27, 24.53], [2.98, 7.24, 25.48], [4.56, 7.19, 26.49], [-1.54, 4.49, 26.54], [-3.07, 4.32, 27.53], [-1.4, 1.6, 28.41], [3.01, 8.49, 28.34], [3.63, 5.32, 28.93], [1.14, 9.28, 52.53], [-4.01, 5.1, 51.19], [-5.84, 5.68, 49.84], [-0.4, 9.75, 48.43], [1.43, 9.17, 47.08], [-4.04, 5.11, 45.67], [-5.87, 5.69, 44.31], [-0.4, 9.75, 42.9], [1.43, 9.17, 41.55], [-4.04, 5.11, 40.14], [-5.87, 5.69, 38.78], [-0.4, 9.75, 37.37], [1.43, 9.17, 36.01], [-4.0, 5.1, 34.61], [-5.85, 5.71, 33.3], [-0.48, 9.86, 31.83], [1.65, 9.71, 30.97], [1.68, 9.07, 53.9], [-0.24, 9.77, 52.77], [-1.29, 2.31, 52.53], [-0.36, 3.94, 51.19], [-2.19, 4.52, 49.84], [-2.83, 2.78, 48.43], [-1.0, 2.2, 47.08], [-0.4, 3.94, 45.67], [-2.22, 4.52, 44.31], [-2.83, 2.78, 42.9], [-1.0, 2.2, 41.55], [-0.4, 3.94, 40.14], [-2.22, 4.52, 38.78], [-2.83, 2.78, 37.37], [-1.0, 2.2, 36.01], [-0.29, 3.91, 34.61], [-2.08, 4.58, 33.33], [-2.78, 2.78, 32.11], [-1.26, 1.65, 30.79], [-0.75, 2.1, 53.9], [-2.67, 2.8, 52.77], [-0.07, 5.79, 52.53], [0.85, 7.42, 51.19], [-0.97, 8.0, 49.84], [-1.61, 6.27, 48.43], [0.21, 5.69, 47.08], [0.82, 7.43, 45.67], [-1.0, 8.01, 44.31], [-1.61, 6.27, 42.9], [0.21, 5.69, 41.55], [0.82, 7.43, 40.14], [-1.0, 8.01, 38.78], [-1.61, 6.27, 37.37], [0.21, 5.69, 36.01], [0.73, 7.45, 34.61], [-1.06, 8.05, 33.17], [-1.52, 6.26, 31.75], [0.38, 6.13, 30.29], [0.47, 5.59, 53.9], [-1.45, 6.28, 52.77], [3.57, 4.63, 52.53], [4.5, 6.26, 51.19], [2.67, 6.84, 49.84], [2.04, 5.11, 48.43], [3.86, 4.52, 47.08], [4.47, 6.27, 45.67], [2.64, 6.85, 44.31], [2.04, 5.11, 42.9], [3.86, 4.52, 41.55], [4.47, 6.27, 40.14], [2.64, 6.85, 38.78], [2.04, 5.11, 37.37], [3.86, 4.52, 36.01], [4.43, 6.28, 34.62], [2.53, 6.78, 33.31], [1.98, 5.1, 31.72], [3.98, 5.27, 30.56], [4.11, 4.42, 53.9], [2.2, 5.12, 52.77], [-3.72, 6.95, 52.53], [-2.8, 8.58, 51.19], [1.46, 3.36, 49.84], [0.82, 1.62, 48.43], [-3.44, 6.85, 47.08], [-2.83, 8.59, 45.67], [1.43, 3.36, 44.31], [0.82, 1.62, 42.9], [-3.44, 6.85, 41.55], [-2.83, 8.59, 40.14], [1.43, 3.36, 38.78], [0.82, 1.62, 37.37], [-3.44, 6.85, 36.01], [-2.85, 8.59, 34.57], [1.45, 3.3, 33.1], [0.88, 1.49, 31.7], [-3.51, 5.97, 30.49], [-3.18, 6.75, 53.9], [0.98, 1.64, 52.77]], "relaxed_positions_A": [[-1.52, 7.03, 6.58], [4.56, 4.52, 6.6], [3.04, 5.78, 6.86], [-1.52, 8.67, 7.46], [-3.04, 8.66, 8.52], [-3.04, 5.8, 8.75], [4.56, 5.77, 9.76], [-0.0, 8.76, 10.47], [-1.52, 9.96, 10.6], [-1.52, 7.38, 10.67], [-3.04, 8.56, 12.49], [0.0, 5.95, 12.58], [-1.52, 7.16, 12.66], [3.04, 4.34, 13.47], [-1.52, 10.11, 14.5], [-1.52, 7.29, 14.59], [-3.04, 7.25, 15.63], [4.56, 4.43, 16.44], [3.04, 5.64, 16.52], [3.04, 3.03, 16.6], [-1.52, 10.01, 18.43], [-1.52, 7.41, 18.52], [-3.04, 8.62, 18.6], [4.56, 5.8, 19.41], [3.04, 5.76, 20.45], [3.04, 2.94, 20.53], [-1.52, 8.71, 21.57], [0.0, 5.89, 22.38], [-1.52, 7.1, 22.46], [4.56, 4.49, 22.54], [3.05, 5.69, 24.38], [-0.01, 8.88, 24.44], [-1.52, 10.1, 24.52], [-3.02, 7.27, 25.2], [-1.53, 7.18, 26.29], [4.54, 4.37, 26.44], [3.1, 4.22, 27.56], [-1.49, 7.3, 28.14], [-3.04, 8.37, 28.39], [-3.13, 5.92, 28.74], [-4.56, 7.03, 6.58], [1.52, 4.52, 6.6], [-0.0, 5.78, 6.86], [1.52, 2.87, 7.46], [-0.0, 2.85, 8.52], [-0.0, 11.61, 8.75], [1.52, 5.77, 9.76], [3.04, 2.96, 10.47], [1.52, 4.15, 10.6], [1.52, 1.57, 10.67], [0.0, 2.75, 12.49], [-3.04, 5.95, 12.58], [-4.56, 7.16, 12.66], [0.0, 4.34, 13.47], [1.52, 4.3, 14.5], [1.52, 1.48, 14.59], [0.0, 1.44, 15.63], [1.52, 4.43, 16.44], [0.0, 5.64, 16.52], [0.0, 3.03, 16.6], [1.52, 4.21, 18.43], [1.52, 1.6, 18.52], [0.0, 2.81, 18.6], [1.52, 5.8, 19.41], [0.0, 5.76, 20.45], [0.0, 2.94, 20.53], [1.52, 2.9, 21.57], [-3.04, 5.89, 22.38], [-4.56, 7.1, 22.46], [1.52, 4.49, 22.54], [-0.01, 5.66, 24.37], [3.04, 3.09, 24.42], [1.54, 4.32, 24.56], [-0.05, 1.45, 25.33], [-4.52, 7.23, 26.23], [1.6, 4.47, 26.54], [0.02, 4.42, 27.47], [1.49, 1.52, 28.09], [0.16, 2.84, 28.32], [0.16, 0.23, 28.4], [1.52, 7.03, 6.58], [-4.56, 4.52, 6.6], [-0.0, 11.58, 6.86], [1.52, 8.67, 7.46], [-0.0, 8.66, 8.52], [-0.0, 5.8, 8.75], [-4.56, 5.77, 9.76], [-3.04, 2.96, 10.47], [1.52, 9.96, 10.6], [1.52, 7.38, 10.67], [0.0, 8.56, 12.49], [3.04, 5.95, 12.58], [1.52, 7.16, 12.66], [0.0, 10.15, 13.47], [1.52, 10.11, 14.5], [1.52, 7.29, 14.59], [0.0, 7.25, 15.63], [-4.56, 4.43, 16.44], [0.0, 11.45, 16.52], [0.0, 8.84, 16.6], [1.52, 10.01, 18.43], [1.52, 7.41, 18.52], [0.0, 8.62, 18.6], [-4.56, 5.8, 19.41], [0.0, 11.56, 20.45], [0.0, 8.75, 20.53], [1.52, 8.71, 21.57], [3.04, 5.89, 22.38], [1.52, 7.1, 22.46], [-4.56, 4.49, 22.54], [-0.01, 11.48, 24.37], [-3.02, 3.05, 24.54], [1.53, 10.05, 24.55], [0.06, 7.28, 25.32], [1.46, 7.19, 26.42], [-4.56, 4.44, 26.48], [-0.03, 10.27, 27.49], [1.43, 8.1, 29.28], [-0.19, 8.63, 28.37], [-0.38, 5.75, 28.75], [4.56, 7.03, 6.58], [-1.52, 4.52, 6.6], [-3.04, 5.78, 6.86], [-1.52, 2.87, 7.46], [3.04, 8.66, 8.52], [3.04, 5.8, 8.75], [-1.52, 5.77, 9.76], [-0.0, 2.96, 10.47], [-1.52, 4.15, 10.6], [-1.52, 1.57, 10.67], [3.04, 8.56, 12.49], [0.0, 0.14, 12.58], [4.56, 7.16, 12.66], [-3.04, 4.34, 13.47], [-1.52, 4.3, 14.5], [-1.52, 1.48, 14.59], [3.04, 7.25, 15.63], [-1.52, 4.43, 16.44], [-3.04, 5.64, 16.52], [-3.04, 3.03, 16.6], [-1.52, 4.21, 18.43], [-1.52, 1.6, 18.52], [3.04, 8.62, 18.6], [-1.52, 5.8, 19.41], [-3.04, 5.76, 20.45], [-3.04, 2.94, 20.53], [-1.52, 2.9, 21.57], [0.0, 0.08, 22.38], [4.56, 7.1, 22.46], [-1.52, 4.49, 22.54], [-3.03, 5.65, 24.34], [0.0, 3.1, 24.54], [-1.53, 4.27, 24.55], [2.99, 7.25, 25.49], [4.57, 7.2, 26.46], [-1.55, 4.48, 26.52], [-3.07, 4.32, 27.55], [-1.39, 1.6, 28.42], [3.03, 8.47, 28.29], [3.63, 5.31, 28.92], [1.14, 9.28, 52.52], [-4.01, 5.1, 51.18], [-5.84, 5.68, 49.83], [-0.4, 9.76, 48.42], [1.42, 9.18, 47.07], [-4.05, 5.11, 45.66], [-5.87, 5.69, 44.3], [-0.4, 9.76, 42.89], [1.42, 9.18, 41.53], [-4.05, 5.11, 40.12], [-5.87, 5.69, 38.77], [-0.4, 9.76, 37.36], [1.42, 9.18, 36.0], [-4.0, 5.11, 34.59], [-5.86, 5.71, 33.29], [-0.47, 9.85, 31.83], [1.64, 9.72, 30.92], [1.68, 9.07, 53.89], [-0.24, 9.77, 52.76], [-1.29, 2.31, 52.52], [-0.37, 3.94, 51.18], [-2.19, 4.52, 49.83], [-2.83, 2.79, 48.42], [-1.01, 2.21, 47.07], [-0.4, 3.95, 45.66], [-2.22, 4.53, 44.3], [-2.83, 2.79, 42.89], [-1.01, 2.21, 41.53], [-0.4, 3.95, 40.12], [-2.22, 4.53, 38.77], [-2.83, 2.79, 37.36], [-1.01, 2.21, 36.0], [-0.29, 3.92, 34.61], [-2.08, 4.57, 33.32], [-2.81, 2.78, 32.08], [-1.27, 1.63, 30.8], [-0.75, 2.11, 53.89], [-2.67, 2.81, 52.76], [-0.08, 5.8, 52.52], [0.85, 7.43, 51.18], [-0.98, 8.01, 49.83], [-1.62, 6.27, 48.42], [0.21, 5.69, 47.07], [0.82, 7.43, 45.66], [-1.01, 8.01, 44.3], [-1.62, 6.27, 42.89], [0.21, 5.69, 41.53], [0.82, 7.43, 40.12], [-1.01, 8.01, 38.77], [-1.62, 6.27, 37.36], [0.21, 5.69, 36.0], [0.72, 7.45, 34.61], [-1.06, 8.05, 33.17], [-1.52, 6.25, 31.74], [0.38, 6.14, 30.3], [0.46, 5.59, 53.89], [-1.46, 6.29, 52.76], [3.57, 4.64, 52.52], [4.5, 6.27, 51.18], [2.67, 6.84, 49.83], [2.03, 5.11, 48.42], [3.86, 4.53, 47.07], [4.46, 6.27, 45.66], [2.64, 6.85, 44.3], [2.03, 5.11, 42.89], [3.86, 4.53, 41.53], [4.46, 6.27, 40.12], [2.64, 6.85, 38.77], [2.03, 5.11, 37.36], [3.86, 4.53, 36.0], [4.43, 6.28, 34.59], [2.51, 6.8, 33.3], [1.97, 5.11, 31.72], [3.98, 5.25, 30.57], [4.11, 4.43, 53.89], [2.19, 5.13, 52.76], [-3.73, 6.96, 52.52], [-2.8, 8.59, 51.18], [1.45, 3.36, 49.83], [0.82, 1.63, 48.42], [-3.44, 6.85, 47.07], [-2.83, 8.59, 45.66], [1.42, 3.37, 44.3], [0.82, 1.63, 42.89], [-3.44, 6.85, 41.53], [-2.83, 8.59, 40.12], [1.42, 3.37, 38.77], [0.82, 1.63, 37.36], [-3.44, 6.85, 36.0], [-2.86, 8.6, 34.56], [1.44, 3.3, 33.1], [0.87, 1.5, 31.69], [-3.51, 5.98, 30.5], [-3.19, 6.75, 53.89], [0.98, 1.64, 52.76]], "largest_force_eV_per_A": 0.064}, "notes_on_the_results": {"warnings": ["Alone, the slab of Si has states deep in its gap, as a face that isn't fully reconstructed does. Its bare levels, the dipole and the work may therefore be far from a real surface's, and so may the line-up where the crystals hardly bond.", "The joined cell has rearranged, moving an atom of Ga in Ga₂O₃ by 1.2 Å, and another search could end elsewhere.", "The crystals have begun to react or mix, and the values include that. These atoms have lost at least half of their shortest bonds to their own crystal, and are bonded to the other: 1 Ga of Ga₂O₃ (from O to Si)."]}, "run_times": ["structure search with the learned potential PET-MAD and D3 (255 atoms): 489 s on 16 vCPUs (AMD EPYC).", "r²SCAN+rVV10 potentials and edges of a bulk crystal in our DFT code, 2 runs (2 to 10 atoms): 5 to 6 s each on 16 vCPUs (AMD EPYC, Intel Xeon).", "HSE06 band edges of a bulk crystal in our DFT code, 2 runs (2 to 10 atoms): 6 to 10 s each on 16 vCPUs (AMD EPYC, Intel Xeon).", "r²SCAN+rVV10 relaxation of a slab in our DFT code, 3 runs (95 to 255 atoms): 49 to 606 s each on 16 vCPUs (AMD EPYC).", "r²SCAN+rVV10 single point of a slab in our DFT code (255 atoms): 290 s on 60 vCPUs (AMD EPYC).", "r²SCAN+rVV10 single point of a slab in our DFT code, 2 runs (95 to 160 atoms): 51 to 162 s each on 16 vCPUs (AMD EPYC)."]}